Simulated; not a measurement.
{"property": "binding of a point defect to a dislocation", "host": "Ru", "host_structure": "hcp", "dislocation": "basal ⟨a⟩ edge dislocation", "burgers_vector": "1/3⟨11-20⟩, 2.69 Å long", "line": "⟨1-100⟩", "glide_plane": "(0001)", "defect": "Ge in place of Ru", "series": ["Substitutes for Ru, and its vacancy, at the basal ⟨a⟩ edge dislocation in Ru, by defect", "Ge in place of Ru at the dislocations of Ru, by dislocation", "Substitutional Ge at the basal ⟨a⟩ edge dislocation in hcp elements, by host"], "definition": "The defect's energy in the perfect crystal less that at its best place found at the core, each over the same cell without it, so that a positive value means attraction. The defect is defined by the atoms added and removed, and may take any shape.", "cell": "A periodic cell of 744 atoms, 9.3 Å long along the line, has two straight dislocations of opposite sign. Each lies 23 Å from the nearest other, and the cell was strained to cancel its mean normal stresses across the line, which leaves shear stresses of up to 1.7 GPa. Like dislocations repeat every 42 Å on a glide plane, which makes a split or spread core narrower than a lone one. One dislocation takes the defect.", "method": "Plane-wave PAW DFT in our DFT code, at 0 K, with no vibrations or spin–orbit coupling. Every run has a cutoff of 330 eV (the middle of its fade, and below the program's default for many elements), with our DFT code's larger frozen core for Ru, and Gaussian smearing of 0.25 eV. PBEsol relaxed the structures, at its own lattice. The values in r²SCAN and RPBE are single points on those, scaled to each one's own volume. Each supercell's energy follows our DFT code's search for lower electronic states, magnetic ones included. The reference is a perfect supercell of 256 atoms with the same length along the line. Forces are under 0.02 eV/Å, with the atoms over 11 Å across the line from the defect held, on a 1×1×2 k-mesh that is shifted by a quarter step. Half-shifted meshes of 2×2×6 and 3×3×7 in the two cells, run from the same moments with no new search, change PBEsol's binding by -0.01 eV, which is added to each method's value. They also decide between places within 0.08 eV.", "search": "At the core the learned potential PET-MAD made 47 relaxations, from unlike sites and from random leaps. DFT relaxed 6 structures: the lowest of those and some sites picked for their strain or bonding. The perfect crystal was searched likewise, with 1 in DFT.", "known_errors": "This kind of calculation narrowly missed its check against measurements. r²SCAN gave 9 of 13 bindings within a factor of 1.5 (median error 18%), while H in Al, N in Fe, O in Ta and Ag in Al were 36 to 70% too weak. Differences between like cases had 13 of 16 signs right, but a median error of 53%, where 50% was allowed. That covers only the hosts Al, Fe, Ni, Cu, Ag, Ta and W. In a test with embedded-atom potentials, this cell bound a vacancy 35% more strongly in Mg and 9% more strongly in Zr than a cell over twice as wide. In 5 DFT repeats, a line at least half as long again changed the binding by 0.015 eV (3%) on average. In 11 random cases, a search twice as wide and from another seed changed none by over 0.03 eV (3%). On nine bindings in Al, Cu, Mo and W, eight of them in smaller cells, r²SCAN in VASP differed by 0.012 eV (2%) on average, and by at most 0.035 eV (9%). On 27 in Al, Nb and Ta it differed by 0.029 eV (4%) on average, and most for Fe, whose moments differed too: by 0.12 eV (14%) in Ta, and by 0.23 eV in Nb, where our DFT code found no binding. In 58 tests of r²SCAN, PBEsol and RPBE on small cells, these settings gave forces within 0.5% of those at 600 eV with the default cores.", "binding_energy_eV": {"PBEsol": 1.42, "r²SCAN": 1.47, "RPBE": 1.37}, "agreement": "All find attraction. They span 0.10 eV, or 7% of their mean size.", "by_place": {"about": "PBEsol's binding at each unlike place that it relaxed, on the relaxations' mesh, plus the finer meshes' change of the best place's binding. So the other rows can be 0.1 eV off.", "columns": ["x from the core's middle (Å)", "y", "the clean site's volume (% over the crystal's)", "nearest atoms", "binding (eV)"], "rows": [[0.3, 1.8, 8.9, "9 Ru at 2.44–3.04 Å", 1.42], [-1.3, 1.8, 11.2, "10 Ru at 2.45–3.06 Å", 1.3], [3.3, 1.9, 12.0, "12 Ru at 2.53–3.16 Å", 0.92], [-3.5, -0.4, -2.5, "11 Ru at 2.47–2.78 Å", 0.89], [-2.3, -2.6, -5.0, "12 Ru at 2.52–2.89 Å", 0.07], [8.3, -10.9, -0.2, "12 Ru at 2.65–2.71 Å", 0.02, "between the dislocations"]]}, "structures_in_PBEsol": {"about": "Of the main states. Atoms are given in Å from the guest, with z along the line, and at the core y normal to (0001). The crystal's nearest neighbours are 2.66 Å apart. A Löwdin charge depends on its basis, and suits only a comparison of the two places.", "clean_core": {"atoms_unlike_the_crystal's_by_common_neighbour_analysis_in_4.66_ang_of_line": {"fcc": 4, "other": 10}}, "at_the_core": {"ang_from_the_core's_middle": 1.9, "side": "away from the extra half-plane (stretched)", "clean_site's_Voronoi_volume_percent_over_the_crystal's": 8.9, "nearest_atoms": "9 Ru at 2.44–3.04 Å", "ang_off_its_site": 0.22, "host_atoms_that_moved_over_0.3_bonds": 0, "Lowdin_charge_e": -0.4, "moment_added_to_the_cell_muB": 0.0, "atoms": ["Ge 0.00 0.00 0.00", "Ru -0.09 -2.15 -1.15", "Ru -0.05 1.95 1.49", "Ru 1.49 2.01 -0.89", "Ru -1.55 1.99 -0.90", "Ru 1.15 -2.32 1.21", "Ru 1.82 -0.08 2.24", "Ru -1.30 -2.33 1.21", "Ru -1.91 -0.11 2.25", "Ru 1.79 -0.09 -2.46", "Ru -1.90 -0.11 -2.44", "Ru 3.23 -0.03 -0.15", "Ru -3.30 -0.02 -0.14", "Ru 2.39 -2.28 -1.10", "Ru -2.55 -2.30 -1.09", "Ru -0.04 1.94 -3.18", "Ru 2.93 2.08 1.40", "Ru -2.99 2.06 1.42"]}, "in_the_perfect_crystal": {"nearest_atoms": "12 Ru at 2.65–2.72 Å", "ang_off_its_site": 0.0, "host_atoms_that_moved_over_0.3_bonds": 0, "Lowdin_charge_e": -0.4, "moment_added_to_the_cell_muB": 0.0, "atoms": ["Ge 0.00 0.00 0.00", "Ru 0.00 2.15 1.55", "Ru 0.00 -2.15 1.55", "Ru 1.35 -2.15 -0.78", "Ru 1.35 2.15 -0.78", "Ru -1.35 2.15 -0.78", "Ru -1.35 -2.15 -0.78", "Ru 1.35 0.00 -2.35", "Ru -1.37 0.00 2.34", "Ru 1.37 0.00 2.34", "Ru -1.35 0.00 -2.36", "Ru -2.71 0.00 0.01", "Ru 2.72 0.00 0.01", "Ru 2.69 2.13 1.55", "Ru 2.69 -2.13 1.55", "Ru -2.69 2.13 1.55", "Ru -2.69 -2.13 1.55", "Ru 0.00 2.13 -3.11", "Ru 0.00 -2.13 -3.11"]}}, "run_times": ["PBEsol relaxation of the host alone in the dipole's cell, with a search for lower electronic states, in our DFT code (744 atoms): 293 s on one H200.", "a search of a defect's sites and shapes, with the learned potential PET-MAD, 2 runs (256 to 744 atoms): 180 to 494 s each on 16 vCPUs (AMD EPYC).", "PBEsol relaxation of the defect in the dipole's cell, with a search for lower electronic states, in our DFT code, 6 runs (744 atoms): 210 to 237 s each on one H100.", "PBEsol single point of the host alone in the dipole's cell, on a finer mesh, in our DFT code, 2 runs (744 atoms): 91 to 172 s each on one H200.", "PBEsol single point of the defect in the dipole's cell, on a finer mesh, in our DFT code, which lacked memory, which ended unfinished: 664 s on 32 vCPUs (AMD EPYC).", "PBEsol single point of the defect in the dipole's cell, on a finer mesh, in our DFT code (744 atoms): 122 s on one H100.", "r²SCAN single point of the defect in the dipole's cell, with a search for lower electronic states, in our DFT code (744 atoms): 373 s on one H100.", "r²SCAN single point of the host alone in the dipole's cell, with a search for lower electronic states, in our DFT code (744 atoms): 313 s on one H200.", "RPBE single point of the defect in the dipole's cell, with a search for lower electronic states, in our DFT code (744 atoms): 213 s on one H100.", "RPBE single point of the host alone in the dipole's cell, with a search for lower electronic states, in our DFT code (744 atoms): 185 s on one H200.", "PBEsol relaxation of the host alone in the perfect supercell, with a search for lower electronic states, in our DFT code (256 atoms): 671 s on 16 vCPUs (AMD EPYC).", "PBEsol relaxation of the defect in the perfect supercell, with a search for lower electronic states, in our DFT code (256 atoms): 30 s on one H100.", "PBEsol single point of the host alone in the perfect supercell, on a finer mesh, in our DFT code (256 atoms): 28 s on one H200.", "PBEsol single point of the defect in the perfect supercell, on a finer mesh, in our DFT code (256 atoms): 30 s on one H100.", "r²SCAN single point of the defect in the perfect supercell, with a search for lower electronic states, in our DFT code (256 atoms): 46 s on one H100.", "r²SCAN single point of the host alone in the perfect supercell, with a search for lower electronic states, in our DFT code (256 atoms): 1,040 s on 16 vCPUs (AMD EPYC).", "RPBE single point of the defect in the perfect supercell, with a search for lower electronic states, in our DFT code (256 atoms): 24 s on one H100.", "RPBE single point of the host alone in the perfect supercell, with a search for lower electronic states, in our DFT code (256 atoms): 582 s on 16 vCPUs (AMD EPYC)."]}